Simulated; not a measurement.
{"title": "Ordered monolayers of R–PO(OH)₂ (R = octadecyl) on bare β-Mo₂N(001), with an N-rich top layer", "method": "Plane-wave PAW DFT in VASP 6.6.1, at 0 K with no vibrations. rev-vdW-DF2 relaxed the structures, and r²SCAN+rVV10, optB88-vdW and BEEF-vdW are single points on those. The three vdW-DFs use VASP's recommended PAW datasets at 500 eV, and r²SCAN+rVV10 harder ones at 600 eV. The single points have real-space projectors, a dipole correction and on a metal a finer mesh of k-points than the relaxations. Smearing is Gaussian, of 0.15 eV on a metal and otherwise 0.03, and energies are extrapolated to none. At each density, rigid molecules with extended chains were packed from random starts, the learned potential PET-MAD-S with D3 relaxed and varied the best of those, and DFT relaxed the lowest few. The free molecule is the lowest of up to four conformers, with its chain extended. A second search on the potential began from the lowest arrangements of the heads and their protons that it had found with ethyl tails.", "known_errors": "This kind of calculation missed our marks against measured monolayers, each of which was compared at its measured density, or else at the one with the lowest energy per molecule. For 33 layers the change of work function was off by 0.5 to 0.6 eV (69 to 87%, by the functional), mostly too negative, which is about as poor as guessing one value. Only 8 of those were measured from a clean face, and there rev-vdW-DF2 was off by 0.4 eV (56%). The tilts of 22 were off by 23° (109%), mostly too large. The thicknesses of 13 were off by 18%, and the densities of 18 by 19%, both mostly too small. The energies are unchecked. A second, harder search of 55 random layers found a packing over 0.1 eV lower for 3 of them, by up to 0.3 eV (16%). It moved their changes of work function, which depend strongly on the packing, by about 0.14 eV (12%) on average, and by up to 1.6 eV. Finer k-points moved 16 layers' energies by at most 0.02 eV (0.3% on average). The layer is a perfect crystal with at most three molecules in its cell, on a flat face. So small a cell can space the heads unevenly, which overstates a layer's crowding. A real layer has disordered chains, domains and pinholes, and may rebuild the face, as thiolates do on Cu, Ag and Au by binding adatoms. The search started from the stated form of the head, with acidic protons free to move, so another form may be lower. No barrier to forming the layer, or to its falling apart, was calculated. The energies leave out the entropy that a gas loses on binding, and any solvent, so they don't by themselves say which density forms. ", "face": {"name": "bare β-Mo₂N(001), with an N-rich top layer", "made": "The slab was cut from the bulk crystal, with 4 atomic layers. The lowest 2 are held at the bulk's places. A wide search with a learned potential then found this form, in which the second layer's N have moved up into the top one. In rev-vdW-DF2, in our DFT code and a larger cell, it's 1.7 eV per nm² lower than the relaxed cut. It keeps the lattice constants of r²SCAN+rVV10, and was relaxed again in each layer's own cell.", "caveat": "In r²SCAN+rVV10 this slab can have weak magnetic moments, which may be an artefact of the functional. The values here are with no spin. A layer may bind the face as it was cut so much more strongly as to undo this form, which the search didn't try."}, "molecule": {"formula": "C₁₈H₃₉O₃P", "smiles": "OP(=O)(O)CCCCCCCCCCCCCCCCCC", "R": "octadecyl"}, "equation": "R–PO(OH)₂ → RPO₃H* + ½ H₂", "notation": "* marks what is on the face, and a negative energy is downhill from the clean face and the gas. A tilt is from the face's normal, and the thickness runs from the clean face's highest atom to each molecule's highest, both other than H, and is averaged over the cell's molecules. The change of work function is that of the vacuum level over the face, against that under the slab.", "layers": [{"molecules_per_nm²": 3.69, "area_per_molecule_Å²": 27.1, "molecules_in_the_cell": 2, "k_points": "5×7", "energy_of_the_equation_per_molecule_eV": {"rev-vdW-DF2": -4.25, "r²SCAN+rVV10": -4.57, "optB88-vdW": -4.98, "BEEF-vdW": -3.46}, "energy_per_area_in_rev-vdW-DF2_eV_per_nm²": -15.7, "change_of_work_function_eV": {"rev-vdW-DF2": -0.41, "r²SCAN+rVV10": -0.2, "optB88-vdW": -0.36, "BEEF-vdW": -0.23}, "work_function_of_the_clean_slab_eV": {"rev-vdW-DF2": 4.0, "r²SCAN+rVV10": 3.64, "optB88-vdW": 4.01, "BEEF-vdW": 3.95}, "tilt_of_each_tail_degrees": [51, 50], "thickness_Å": 18.1, "gauche_bonds_within_the_cell's_tails": 0, "each_molecule's_bonds_to_the_face_Å": ["O–Mo 2.11, O–Mo 2.19", "O–Mo 2.12, O–Mo 2.24"], "packings_relaxed_with_the_potential": 239, "DFT's_other_packings_above_it_eV_per_molecule": [0.07, 0.07, 0.24]}], "structure_of_one_layer": {"molecules_per_nm²": 3.69, "cell_Å": [[-3.004, 9.011, 0.0], [-6.007, 0.0, 0.0], [0.0, 0.0, 54.0]], "atoms_Å": ["Mo -6.01 3.00 1.00 held", "N -1.50 1.50 1.11 held", "Mo 0.00 0.00 1.22 held", "Mo -4.51 1.50 2.97 held", "N -3.00 0.00 3.09 held", "Mo -7.51 7.51 3.20 held", "Mo -2.98 9.01 5.07", "Mo -3.05 6.04 5.14", "Mo -7.52 7.40 7.01", "N -5.91 6.01 7.09", "Mo -4.52 7.63 7.03", "N -6.06 3.00 7.21", "Mo -3.00 0.00 1.00 held", "N -7.51 7.51 1.11 held", "Mo -6.01 6.01 1.22 held", "Mo -4.51 7.51 2.97 held", "N -3.00 6.01 3.09 held", "Mo -4.51 4.51 3.20 held", "Mo -5.97 6.03 5.07", "Mo -6.04 3.01 5.14", "Mo -4.52 4.43 6.98", "N -2.96 3.01 7.12", "Mo -7.50 4.59 6.99", "N -6.13 9.03 7.20", "Mo -3.00 6.01 1.00 held", "N -4.51 4.51 1.11 held", "Mo -3.00 3.00 1.22 held", "Mo -1.50 4.51 2.97 held", "N -6.01 3.00 3.09 held", "Mo -1.50 1.50 3.20 held", "Mo -3.00 3.00 5.07", "Mo -6.02 9.00 5.15", "Mo -1.50 1.42 7.02", "N 0.09 0.00 7.10", "Mo -4.52 1.59 6.98", "N -3.12 6.00 7.20", "O -7.52 7.23 9.20", "P -7.77 5.87 9.91", "O -7.38 4.64 9.09", "O -9.30 5.79 10.31", "C -6.76 5.83 11.40", "C -6.53 4.43 11.99", "C -5.37 4.44 12.99", "C -5.04 3.07 13.57", "C -3.86 3.10 14.54", "C -3.54 1.74 15.16", "C -2.36 1.77 16.13", "C -2.10 0.42 16.80", "C -0.90 0.43 17.74", "C -0.67 -0.92 18.43", "C 0.55 -0.94 19.35", "C 0.77 -2.28 20.04", "C 2.00 -2.30 20.96", "C 2.23 -3.65 21.64", "C 3.45 -3.65 22.56", "C 3.69 -4.98 23.28", "C 4.92 -4.94 24.20", "C 5.19 -6.27 24.91", "H -9.82 6.58 9.90", "H -5.79 6.24 11.07", "H -7.18 6.53 12.14", "H -7.45 4.06 12.47", "H -6.30 3.73 11.16", "H -4.47 4.84 12.47", "H -5.59 5.15 13.81", "H -5.93 2.66 14.08", "H -4.81 2.37 12.74", "H -2.97 3.48 14.01", "H -4.07 3.83 15.35", "H -4.44 1.37 15.69", "H -3.34 1.01 14.36", "H -2.54 2.54 16.91", "H -1.45 2.10 15.59", "H -1.96 -0.35 16.03", "H -3.01 0.12 17.37", "H -1.03 1.22 18.51", "H 0.01 0.70 17.17", "H -1.57 -1.18 19.02", "H -0.57 -1.71 17.67", "H 1.45 -0.67 18.77", "H 0.44 -0.14 20.12", "H 0.87 -3.08 19.27", "H -0.13 -2.55 20.63", "H 1.89 -1.51 21.72", "H 2.90 -2.04 20.37", "H 1.33 -3.92 22.23", "H 2.34 -4.44 20.88", "H 4.35 -3.40 21.97", "H 3.35 -2.84 23.31", "H 3.81 -5.79 22.53", "H 2.79 -5.25 23.87", "H 5.80 -4.66 23.60", "H 4.78 -4.14 24.94", "H 4.34 -6.55 25.55", "H 5.34 -7.09 24.19", "H 6.09 -6.21 25.54", "O -4.46 10.38 9.13", "P -4.80 9.15 9.98", "O -4.50 7.80 9.26", "O -6.33 9.15 10.42", "C -3.86 9.32 11.50", "C -4.02 8.20 12.55", "C -2.93 8.27 13.63", "C -2.82 6.98 14.45", "C -1.61 6.96 15.38", "C -1.41 5.63 16.10", "C -0.17 5.60 16.99", "C 0.06 4.25 17.68", "C 1.30 4.23 18.58", "C 1.54 2.88 19.25", "C 2.77 2.87 20.17", "C 3.01 1.52 20.85", "C 4.23 1.52 21.77", "C 4.48 0.18 22.47", "C 5.68 0.20 23.42", "C 5.94 -1.14 24.12", "C 7.17 -1.12 25.02", "C 7.43 -2.46 25.71", "H -6.86 8.41 9.93", "H -2.80 9.40 11.19", "H -4.13 10.30 11.92", "H -5.03 8.25 13.00", "H -3.95 7.22 12.05", "H -1.96 8.46 13.14", "H -3.10 9.13 14.29", "H -3.75 6.83 15.04", "H -2.76 6.12 13.76", "H -0.70 7.19 14.79", "H -1.70 7.77 16.13", "H -2.31 5.39 16.71", "H -1.34 4.81 15.35", "H -0.25 6.39 17.76", "H 0.72 5.85 16.39", "H 0.16 3.46 16.91", "H -0.83 3.98 18.27", "H 1.20 5.01 19.35", "H 2.19 4.50 17.98", "H 0.65 2.59 19.84", "H 1.65 2.09 18.48", "H 3.66 3.15 19.58", "H 2.65 3.65 20.94", "H 3.13 0.73 20.08", "H 2.11 1.24 21.44", "H 4.12 2.31 22.53", "H 5.13 1.79 21.19", "H 3.57 -0.10 23.04", "H 4.61 -0.61 21.71", "H 6.58 0.49 22.85", "H 5.54 0.99 24.17", "H 6.05 -1.94 23.36", "H 5.04 -1.42 24.71", "H 8.05 -0.84 24.42", "H 7.06 -0.32 25.78", "H 6.59 -2.74 26.37", "H 7.56 -3.27 24.98", "H 8.34 -2.42 26.34"]}, "run_times": ["rev-vdW-DF2 relaxation of a molecule in VASP, with the learned potential PET-MAD-S choosing the steps, 3 runs (61 atoms): 573 to 789 s each on 32 vCPUs (AMD EPYC).", "single points of a molecule in VASP, in rev-vdW-DF2, optB88-vdW, BEEF-vdW (61 atoms): 480 s on 32 vCPUs (AMD EPYC).", "single points of a molecule in VASP, in r²SCAN+rVV10 (61 atoms): 666 s on 32 vCPUs (Intel Xeon).", "rev-vdW-DF2 relaxation of a molecule in VASP, with the learned potential PET-MAD-S choosing the steps (2 atoms): 160 s on 8 vCPUs (AMD EPYC).", "single points of a molecule in VASP, in rev-vdW-DF2, optB88-vdW, BEEF-vdW (2 atoms): 206 s on 8 vCPUs (AMD EPYC).", "single points of a molecule in VASP, in r²SCAN+rVV10 (2 atoms): 183 s on 8 vCPUs (AMD EPYC).", "search over packings with the learned potential PET-MAD-S and D3, 6 runs (60 to 156 atoms): 456 to 2,622 s each on 32 vCPUs (AMD EPYC, Intel Xeon).", "rev-vdW-DF2 relaxation in VASP, with the learned potential PET-MAD-S choosing the steps, 4 runs (156 atoms): 6,642 to 9,635 s each on 32 vCPUs (AMD EPYC, Intel Xeon).", "rev-vdW-DF2 relaxation in VASP, with the learned potential PET-MAD-S choosing the steps, 2 runs (36 atoms): 3,814 to 3,857 s each on 16 vCPUs (Intel Xeon).", "single points in VASP, in rev-vdW-DF2, optB88-vdW, BEEF-vdW (156 atoms): 8,075 s on 32 vCPUs (AMD EPYC).", "single points in VASP, in r²SCAN+rVV10, 2 runs (36 to 156 atoms): 7,869 to 10,735 s each on 32 vCPUs (AMD EPYC, Intel Xeon).", "single points in VASP, in rev-vdW-DF2, with spin (156 atoms): 3,595 s on 32 vCPUs (AMD EPYC).", "single points in VASP, in rev-vdW-DF2, optB88-vdW, BEEF-vdW (36 atoms): 8,798 s on 16 vCPUs (Intel Xeon)."]}